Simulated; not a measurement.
{"material": "amorphous Ge₂₃Sb₁₅Se₄₃.₄S₁₈.₆", "family": "chalcogenide glasses", "design": {"Ge": 23, "As": 0, "Sb": 15, "Si": 0, "Ga": 0, "chalcogens": {"Se": 70, "S": 30}}, "nominal_atomic_percent": {"Ge": 23, "Sb": 15, "Se": 43.4, "S": 18.6}, "method": "One small cell of this glass, which a learned potential quenched from the melt. r²SCAN-D3 in the DFT code relaxed the atoms without spin, in a cell whose volume the potential had set, and HSE06 was run on the result. A gap lies between a cell's highest filled and lowest empty levels at Γ. The gap without tail states leaves about four orbitals per hundred atoms out of each band. The formation energy is from the elements' crystals, with no correction. The quench is many orders of magnitude faster than any real melt's, and the glass has no hydrogen or pores, so a deposited film may be denser or lighter. This composition may crystallise or unmix when it is really melted. In tests r²SCAN-D3 lowered the potential's resting cells by 20 to 75 meV/atom, so the potential's structures are approximate.", "check_against_measurements": "None of these values has been checked against measurements.", "atoms_in_the_cell": {"Ge": 18, "S": 15, "Sb": 12, "Se": 34}, "shows_crystalline_order": false, "formation_energy_ev_per_atom": -0.223, "r2scan_gap_ev": 1.473, "r2scan_gap_without_tail_states_ev": 1.917, "hse06_gap_ev": 1.904, "hse06_gap_without_tail_states_ev": 2.423, "relaxation": {"converged": true, "steps": 9, "energy_change_ev": -1.288, "largest_force_left_ev_per_angstrom": 0.064}, "structure_from_the_learned_potential": {"cubic_cell_side_angstrom": 13.318, "positions_angstrom": {"Ge": [[8.832, 10.897, 7.535], [6.275, 9.682, 2.26], [10.277, 3.455, 4.291], [8.055, 2.406, 12.717], [12.272, 5.801, 2.088], [13.279, 12.868, 12.578], [11.368, 11.511, 13.249], [7.059, 3.082, 6.273], [7.78, 12.557, 0.062], [1.75, 6.275, 13.018], [9.666, 5.215, 7.308], [1.295, 9.759, 12.791], [4.758, 12.164, 2.851], [4.365, 5.485, 5.783], [3.847, 11.511, 10.698], [0.399, 1.929, 10.43], [2.178, 4.306, 2.766], [6.424, 9.643, 9.096]], "S": [[10.256, 1.27, 4.648], [6.937, 4.83, 10.054], [9.113, 1.071, 0.867], [4.658, 10.728, 1.118], [1.619, 11.805, 0.382], [8.523, 6.682, 6.264], [2.726, 4.46, 0.608], [2.238, 8.186, 0.798], [6.429, 11.114, 3.968], [12.134, 9.967, 8.371], [3.693, 9.028, 5.405], [10.563, 5.999, 9.189], [5.282, 4.026, 7.237], [5.88, 10.554, 11.04], [3.437, 11.929, 8.543]], "Sb": [[7.59, 6.904, 1.036], [9.005, 5.596, 11.08], [3.184, 1.43, 4.649], [4.057, 0.964, 8.26], [12.183, 12.271, 7.617], [5.219, 5.065, 11.838], [5.791, 7.777, 5.886], [4.096, 0.415, 12.337], [12.708, 9.383, 2.599], [11.467, 8.701, 6.346], [2.613, 8.29, 7.428], [7.968, 1.084, 3.614]], "Se": [[11.105, 3.738, 2.073], [12.264, 9.384, 12.515], [9.874, 3.188, 11.451], [11.088, 11.434, 2.294], [2.344, 9.633, 10.721], [0.081, 1.851, 12.888], [0.136, 12.755, 10.151], [5.085, 7.708, 8.598], [1.905, 1.533, 6.947], [8.285, 9.453, 1.108], [0.825, 6.069, 3.531], [8.804, 3.063, 7.841], [6.473, 11.207, 7.341], [12.712, 5.927, 13.058], [6.609, 0.796, 5.872], [8.725, 9.121, 9.147], [2.689, 6.121, 10.895], [5.951, 7.456, 12.441], [6.633, 0.858, 11.476], [4.413, 4.395, 3.662], [9.707, 10.387, 5.402], [11.539, 4.67, 5.877], [1.179, 2.212, 3.206], [7.814, 3.892, 4.091], [6.677, 3.889, 0.624], [0.166, 9.764, 5.065], [3.086, 2.032, 10.521], [9.53, 11.777, 11.816], [2.795, 12.206, 4.163], [2.225, 5.826, 6.72], [5.31, 1.02, 2.173], [10.866, 7.543, 2.913], [9.792, 12.917, 8.325], [5.735, 7.451, 2.84]]}}, "structure_relaxed_by_dft": {"cubic_cell_side_angstrom": 13.318, "positions_angstrom": {"Ge": [[8.85, 10.709, 7.634], [6.327, 9.821, 2.172], [10.45, 3.235, 4.359], [7.91, 2.427, 12.822], [12.225, 5.895, 2.183], [13.186, 12.91, 12.565], [11.276, 11.53, 13.154], [7.114, 2.904, 6.253], [7.768, 12.54, 0.09], [1.586, 6.32, 12.926], [9.606, 4.962, 7.32], [1.239, 9.767, 12.733], [4.79, 12.293, 2.957], [4.565, 5.62, 5.802], [3.823, 11.537, 10.714], [0.522, 2.063, 10.409], [2.207, 4.491, 2.782], [6.409, 9.701, 9.232]], "S": [[10.448, 1.086, 4.553], [6.829, 4.892, 9.925], [9.016, 1.181, 0.973], [4.532, 10.813, 1.273], [1.533, 11.774, 0.365], [8.349, 6.193, 6.079], [2.679, 4.613, 0.598], [2.12, 8.202, 0.748], [6.585, 11.223, 3.88], [12.135, 9.525, 8.449], [3.841, 9.059, 5.29], [10.514, 5.831, 9.176], [5.345, 3.965, 7.106], [5.837, 10.604, 11.163], [3.502, 11.997, 8.539]], "Sb": [[7.525, 6.923, 0.945], [8.886, 5.556, 11.015], [3.421, 1.673, 4.665], [4.186, 1.046, 8.273], [12.47, 11.866, 7.882], [5.082, 5.015, 11.702], [6.026, 7.905, 5.867], [4.022, 0.415, 12.388], [12.635, 9.538, 2.5], [11.505, 8.526, 6.215], [2.722, 8.441, 7.316], [7.974, 0.852, 3.546]], "Se": [[11.116, 3.816, 2.154], [12.186, 9.418, 12.435], [9.697, 3.131, 11.483], [11.024, 11.582, 2.202], [2.347, 9.649, 10.668], [0.241, 1.865, 12.878], [0.432, 12.798, 10.21], [5.057, 7.795, 8.584], [2.079, 1.698, 6.986], [8.164, 9.48, 0.782], [0.8, 6.219, 3.566], [8.792, 2.801, 7.856], [6.565, 11.351, 7.568], [12.561, 5.897, 13.145], [6.487, 0.696, 5.873], [8.653, 8.976, 9.282], [2.189, 6.101, 10.738], [5.707, 7.394, 12.494], [6.599, 0.729, 11.54], [4.437, 4.686, 3.598], [9.502, 10.014, 5.479], [11.564, 4.534, 5.972], [1.328, 2.361, 3.271], [7.956, 3.578, 4.054], [6.472, 3.918, 0.54], [13.302, 9.971, 5.031], [3.174, 2.095, 10.557], [9.513, 12.018, 11.728], [2.949, 12.427, 4.386], [2.466, 5.878, 6.888], [5.396, 1.083, 2.167], [10.839, 7.674, 2.983], [10.052, 12.662, 8.216], [5.778, 7.619, 2.865]]}}, "run_times": ["a learned potential's quench at 0.5 K/ps in LAMMPS, 4 melts to a run, 4 runs (399 to 401 atoms): 5,970 to 8,384 s each on 4 vCPUs (AMD EPYC).", "a learned potential's quench of 6 small cells in LAMMPS (81 atoms): 233 s on 4 vCPUs (AMD EPYC).", "r²SCAN-D3 relaxation, 6 runs (79 to 81 atoms): 71 to 382 s each on 16 vCPUs (AMD EPYC).", "r²SCAN-D3 single point, 6 runs (79 to 81 atoms): 9 to 21 s each on 16 vCPUs (AMD EPYC, Intel Xeon).", "HSE06 single point, 6 runs (79 to 81 atoms): 26 to 41 s each on 16 vCPUs (AMD EPYC, Intel Xeon)."]}